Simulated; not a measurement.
{"subject": "Diffusion of Cu as an interstitial along the Σ13 (510)[001] symmetric tilt boundary of TiN (rock salt)", "series": ["Interstitials diffusing along the Σ13 (510)[001] symmetric tilt boundary of TiN (rock salt), in which the moving element changes", "Diffusion of Cu as an interstitial along grain boundaries of TiN (rock salt), in which the boundary changes"], "method": "Plane-wave PAW r²SCAN, at a cutoff of 510 eV, with no spin–orbit coupling, zero-point energy, tunnelling or entropy. The periodic cell has 232 sites and one defect, 8.5 Å from its images. Its size is fixed, as are the atoms at its second boundary, 13.3 Å away. The perfect crystal's cell has 128 sites, and meshes that are about as dense. The perfect crystal's lowest form was also relaxed in r²SCAN in a cell of 432 sites. That changes its lowest energy by -0.12 eV in r²SCAN, and the segregation energies count from there. PBEsol and RPBE take r²SCAN's change. The perfect crystal's barriers are still the smaller cell's. A learned potential proposed the defect's forms and the hops between them, some of several atoms at once, within about 4.5 Å of the boundary. An optimiser of ours then relaxed on r²SCAN's forces the forms that might be lowest, and the forms and saddles of the lowest routes, aiming at 0.03 eV/Å, on 4 k-points and with a Gaussian smearing of 0.25 eV. Those runs had no spin. For some lesser hop it found only a path that stays under the route's top, and no saddle. Each relaxed hop was traced from end to end, in steps that move no atom by more than about 1 Å, so a short one may have no points but its ends and its top. No frequencies were calculated. Each energy is a single point on 24 k-points, with a search for lower electronic states, extrapolated from a smearing of 0.15 eV. There the program solves a few k-points and interpolates to the rest, and the search's trials take a coarser mesh. The other methods are such single points on r²SCAN's deciding structures, on 24 k-points, scaled to their own volume of TiN: PBEsol (480 eV, lengths × 0.9931) and RPBE (480 eV, lengths × 1.01). Lengths, charges and moments are r²SCAN's. A route is a chain of hops that carries Cu on without end, at least partly along the named direction, and its migration barrier is its highest point over that defect's lowest form. Each migration barrier counts from the lowest state in its own cell, so where the boundary binds the mover it can have a higher one than the crystal and still carry more.", "known_errors": "In random cases without a gap, a second search, twice as hard and on another potential, changed the easiest direction's value by 0.03 eV on average (2% of the mean value), and by over 0.1 eV in 4 of 32, and the other direction's by 0.02 eV on average (1% of the mean value), and by over 0.1 eV in 3 of 32. In tests, mostly of metals' grain boundaries, a new search in a cell of about twice the area changed the easiest direction's value by 0.15 eV on average (8% of the mean value), and by over 0.1 eV in 7 of 12, and the other direction's by 0.13 eV on average (6% of the mean value), and by over 0.1 eV in 3 of 11. One ordered boundary or interface at 0 K isn't a real one, which is more disordered and has many routes. ", "lab_check": "Too few measurements could be compared to pass or fail our migration barriers in conducting compounds. The mean error of r²SCAN was 1.56 eV for 3 loosely measured activation energies of guests in films of TiN (205% of their size, with all of ours too high). Such measurements disagree widely, and a film may have open gaps between its grains.", "clean_boundary": {"method": "r²SCAN", "crystal": "rock salt", "sigma": 13, "disorientation_deg": 22.62, "energy_J_m2": 2.165, "excess_volume_A": 1.24, "work_of_separation_J_m2": 1.45, "roomiest_hole_radius_A": 2.83, "roomiest_hole_radius_in_the_bulk_A": 1.83, "repeat_in_coincidence_cells": 1, "found_by": "A search of 475 trials on interatomic potentials, ranked by the learned PET-MAD, varied the grains' slide, the boundary's number of atoms and its repeat, at the crystal's composition. r²SCAN relaxed the lowest candidates, and this is the lowest of those that ended soundly, or the simplest that ties with it."}, "doubts": ["Some of these results are doubtful; see the notes after them."], "in_the_perfect_crystal": [{"defect": "Cu as an interstitial", "searched": {"PET-MAD": {"starts": 18, "forms": 1, "paths": 4}, "r²SCAN": {"forms": 1, "paths": 1}}, "forms": [{"form": "A", "Cu": {"neighbours_A": {"N": [1.92, 1.92, 1.92, 1.92], "Ti": [2.2, 2.2, 2.2, 2.2]}, "next_atom_beyond_those_A": 3.54, "Voronoi_volume_A3": 7.3, "Bader_charge_e": 0.48}, "over_the_lowest_form_eV": {"r²SCAN": 0.0}}], "main_hops": [{"hop": 1, "between_forms": ["A", "A"], "atoms_that_move_A": [["Cu", 2.12]], "Cu_at_the_top": {"neighbours_A": {"N": [1.77, 1.77], "Ti": [2.09, 2.09]}, "next_atom_beyond_those_A": 2.59, "Voronoi_volume_A3": 8.4, "Bader_charge_e": 0.37}, "top_over_its_two_ends_eV": {"r²SCAN": [1.21, 1.21]}, "top_over_the_lowest_form_eV": {"r²SCAN": 1.21}}], "lowest_route_in_any_direction": {"hops_in_a_repeat": 2, "repeat_A": 3.0, "highest_hop": 1, "migration_barrier_eV": {"r²SCAN": 1.21, "PBEsol": 1.27, "RPBE": 1.08}}}], "at_the_boundary": [{"defect": "Cu as an interstitial", "searched": {"PET-MAD": {"starts": 86, "forms": 28, "paths": 92}, "r²SCAN": {"forms": 6, "paths": 5, "further_tops_looked_at": 13}}, "forms": [{"form": "A", "Cu": {"height_A": 0.57, "neighbours_A": {"N": [1.98, 2.13]}, "next_atom_beyond_those_A": 2.63, "Voronoi_volume_A3": 20.3, "Bader_charge_e": -0.29}, "over_the_lowest_form_eV": {"r²SCAN": 0.0}}, {"form": "B", "Cu": {"height_A": 0.31, "neighbours_A": {"N": [1.92]}, "next_atom_beyond_those_A": 2.48, "Voronoi_volume_A3": 22.9, "Bader_charge_e": -0.29}, "over_the_lowest_form_eV": {"r²SCAN": 1.0}}, {"form": "C", "Cu": {"height_A": 0.46, "neighbours_A": {"N": [1.97, 2.15]}, "next_atom_beyond_those_A": 2.59, "Voronoi_volume_A3": 16.6, "Bader_charge_e": 0.09}, "atoms_between_sites": ["Cu", "Ti"], "host_atoms_well_off_their_sites": 1, "over_the_lowest_form_eV": {"r²SCAN": 3.26}}, {"form": "D", "Cu": {"height_A": 2.12, "neighbours_A": {"N": [1.84, 1.91]}, "next_atom_beyond_those_A": 2.31, "Voronoi_volume_A3": 11.5, "Bader_charge_e": 0.11}, "antisites": ["Cu on Ti"], "atoms_between_sites": ["N", "N", "Ti", "Ti"], "host_atoms_well_off_their_sites": 4, "over_the_lowest_form_eV": {"r²SCAN": 3.72}}, {"form": "E", "Cu": {"height_A": 1.78, "neighbours_A": {"N": [1.82, 1.89]}, "next_atom_beyond_those_A": 2.18, "Voronoi_volume_A3": 9.7, "Bader_charge_e": 0.28}, "atoms_between_sites": ["Cu", "Ti"], "host_atoms_well_off_their_sites": 1, "over_the_lowest_form_eV": {"r²SCAN": 5.68}}], "main_hops": [{"hop": 1, "between_forms": ["A", "A"], "atoms_that_move_A": [["Cu", 2.4]], "Cu_at_the_top": {"height_A": 0.0, "neighbours_A": {"N": [2.75, 2.75, 2.82, 2.82], "Ti": [2.75, 2.76, 2.82, 2.82]}, "next_atom_beyond_those_A": 3.18, "Voronoi_volume_A3": 22.0, "Bader_charge_e": -0.43}, "top_over_its_two_ends_eV": {"r²SCAN": [0.58, 0.58]}, "top_over_the_lowest_form_eV": {"r²SCAN": 0.58}}, {"hop": 2, "between_forms": ["A", "C"], "atoms_that_move_A": [["Ti", 2.99], ["Cu", 2.03]], "Cu_at_the_top": {"height_A": 0.44, "neighbours_A": {"N": [2.01, 2.34, 2.61], "Ti": [2.48, 2.51, 2.56]}, "next_atom_beyond_those_A": 2.86, "Voronoi_volume_A3": 17.5, "Bader_charge_e": -0.16}, "top_over_its_two_ends_eV": {"r²SCAN": [3.62, 0.37]}, "top_over_the_lowest_form_eV": {"r²SCAN": 3.62}}, {"hop": 3, "between_forms": ["B", "D"], "atoms_that_move_A": [["Cu", 3.6], ["Ti", 1.73], ["N", 1.2], ["N", 1.2], ["Ti", 1.11]], "Cu_at_the_top": {"height_A": 1.1, "neighbours_A": {"N": [1.8, 1.89], "Ti": [2.24, 2.25]}, "next_atom_beyond_those_A": 2.87, "Voronoi_volume_A3": 13.7, "Bader_charge_e": 0.14}, "top_over_its_two_ends_eV": {"r²SCAN": [4.15, 1.43]}, "top_over_the_lowest_form_eV": {"r²SCAN": 5.15}}, {"hop": 4, "between_forms": ["E", "C"], "atoms_that_move_A": [["Cu", 3.29], ["Ti", 3.06], ["Ti", 1.2]], "Cu_at_the_top": {"height_A": 1.53, "neighbours_A": {"N": [1.89, 1.9, 2.15, 2.26], "Ti": [2.28, 2.35, 2.37, 2.42]}, "next_atom_beyond_those_A": 2.83, "Voronoi_volume_A3": 9.2, "Bader_charge_e": 0.38, "moment_muB": 0.04}, "top_over_its_two_ends_eV": {"r²SCAN": [0.42, 2.84]}, "top_over_the_lowest_form_eV": {"r²SCAN": 6.1}}, {"hop": 5, "between_forms": ["E", "D"], "atoms_that_move_A": [["Cu", 3.19], ["Ti", 1.75], ["N", 1.26], ["N", 1.23], ["Ti", 1.15], ["Ti", 1.03]], "Cu_at_the_top": {"height_A": 2.27, "neighbours_A": {"N": [1.91, 1.93, 2.04, 2.06], "Ti": [2.19, 2.24, 2.29, 2.31]}, "next_atom_beyond_those_A": 2.98, "Voronoi_volume_A3": 8.3, "Bader_charge_e": 0.43}, "top_over_its_two_ends_eV": {"r²SCAN": [0.91, 2.87]}, "top_over_the_lowest_form_eV": {"r²SCAN": 6.59}}], "lowest_route_along_[001]": {"hops_in_a_repeat": 2, "repeat_A": {"[001]": 4.23, "[1-50]": 0.0}, "highest_hop": 1, "migration_barrier_eV": {"r²SCAN": 0.58, "PBEsol": 0.58, "RPBE": 0.41}}, "lowest_route_along_[1-50]": {"highest_hop": 5, "migration_barrier_eV": {"r²SCAN": 6.59, "PBEsol": 6.49, "RPBE": 6.06}}}], "result": {"in the perfect crystal": {"migration_barrier_eV": {"r²SCAN": 1.21, "PBEsol": 1.27, "RPBE": 1.08}}, "along [001]": {"migration_barrier_eV": {"r²SCAN": 0.58, "PBEsol": 0.58, "RPBE": 0.41}}, "along [1-50]": {"migration_barrier_eV": {"r²SCAN": 6.59, "PBEsol": 6.49, "RPBE": 6.06}}, "segregation_energy_eV_negative_if_bound": {"r²SCAN": -7.33, "PBEsol": -7.28, "RPBE": -6.74}, "easiest_top_over_the_lowest_state_in_the_perfect_crystal_eV": {"r²SCAN": -6.75, "PBEsol": -6.7, "RPBE": -6.34}, "easiest_direction_less_the_perfect_crystal_eV": {"r²SCAN": -0.63, "PBEsol": -0.69, "RPBE": -0.67}, "agreement": "The methods agree on the sign. In r²SCAN, PBEsol and RPBE the migration barrier is lower along the boundary. They span 0.06 eV, or 9% of the largest.", "with_the_segregation_energy_counted": {"about": "That difference plus the segregation energy is the change in the activation energy of the flux that this defect carries, while it's dilute and in equilibrium with the perfect crystal. A strongly bound one soon fills its sites, and then gains less. Another defect may carry more.", "easiest_direction_less_the_perfect_crystal_eV": {"r²SCAN": -7.95, "PBEsol": -7.97, "RPBE": -7.42}, "agreement": "The methods agree on the sign. In r²SCAN, PBEsol and RPBE that flux has a lower activation energy along the boundary. They span 0.55 eV, or 7% of the largest."}, "log10_rates": {"about": "The common logarithm of (kT/h) exp(−E/kT), per second, with that migration barrier as E. The prefactor is assumed, and entropies and correlation are left out, so it may be off by a few powers of ten. It's for a defect that is already there.", "at_100_C": {"easiest direction": {"r²SCAN": 5.1, "PBEsol": 5.1, "RPBE": 7.4, "spread": 2.3}, "perfect crystal": {"r²SCAN": -3.5, "PBEsol": -4.3, "RPBE": -1.7, "spread": 2.6}}, "at_400_C": {"easiest direction": {"r²SCAN": 8.8, "PBEsol": 8.8, "RPBE": 10.1, "spread": 1.3}, "perfect crystal": {"r²SCAN": 4.1, "PBEsol": 3.6, "RPBE": 5.1, "spread": 1.5}}}}, "structures": {"of": "Cu as an interstitial, at the boundary, relaxed in r²SCAN", "cell_A": [[8.4644, 0.0, 0.0], [4.2322, 10.79, 0.0], [0.0, 0.0, 26.5496]], "boundary_at_z_A": 13.27, "symbols": "N Ti N Ti N Ti Ti N Ti N Ti N N Ti N Ti N Ti Ti N Ti N Ti N N Ti N Ti Ti N N Ti N Ti N Ti N Ti Ti N Ti N Ti N Ti N N Ti N Ti N Ti N Ti N Ti Ti N Ti N Ti N Ti N N Ti Ti N Ti N Ti N Ti N Ti N N Ti N Ti N Ti N Ti N Ti Ti N N Ti N Ti N Ti N Ti Ti N Ti N Ti N Ti N N Ti N Ti N Ti N Ti N Ti Ti N Ti N Ti N Ti N N Ti Ti N Ti N N Ti N Ti Ti N N Ti N Ti N Ti N Ti Ti N Ti N Ti N Ti N N Ti N Ti N Ti N Ti N Ti Ti N Ti N Ti N Ti N N Ti Ti N Ti N Ti N Ti N Ti N N Ti N Ti N Ti N Ti N Ti Ti N N Ti N Ti N Ti N Ti Ti N Ti N Ti N Ti N N Ti N Ti N Ti N Ti N Ti Ti N Ti N Ti N Ti N N Ti Ti N Ti N Cu", "lowest_form_A": [[1.06, 7.42, 0.96], [3.17, 7.29, 0.97], [3.17, 5.31, 1.12], [1.06, 5.28, 1.25], [1.06, 3.24, 1.57], [3.17, 3.27, 1.74], [1.06, 3.27, 24.81], [3.17, 3.24, 24.98], [3.17, 5.28, 25.3], [1.06, 5.31, 25.43], [1.06, 7.29, 25.58], [3.17, 7.42, 25.59], [5.29, 7.42, 0.96], [7.41, 7.29, 0.97], [7.41, 5.31, 1.12], [5.29, 5.28, 1.25], [5.29, 3.24, 1.57], [7.41, 3.27, 1.74], [5.29, 3.27, 24.81], [7.41, 3.24, 24.98], [7.41, 5.28, 25.3], [5.29, 5.31, 25.43], [5.29, 7.29, 25.58], [7.41, 7.42, 25.59], [3.17, 1.22, 2.02], [1.06, 1.26, 2.19], [1.06, 10.0, 2.5], [3.17, 10.06, 2.62], [1.06, 7.97, 2.87], [3.17, 7.92, 2.92], [1.06, 5.8, 3.29], [3.17, 5.8, 3.34], [3.17, 3.73, 3.7], [1.06, 3.74, 3.74], [1.06, 1.66, 4.14], [3.17, 1.68, 4.17], [3.17, 10.38, 4.58], [1.06, 10.37, 4.62], [3.17, 8.29, 4.96], [1.06, 8.31, 5.0], [1.06, 6.23, 5.37], [3.17, 6.23, 5.42], [3.17, 4.15, 5.78], [1.06, 4.16, 5.82], [1.06, 2.08, 6.2], [3.17, 2.09, 6.24], [1.06, 0.0, 6.65], [3.17, 0.0, 6.63], [3.17, 8.71, 7.05], [1.06, 8.72, 7.1], [1.06, 6.64, 7.47], [3.18, 6.65, 7.51], [3.17, 4.57, 7.88], [1.06, 4.57, 7.92], [1.06, 2.49, 8.28], [3.18, 2.49, 8.33], [1.09, 0.42, 8.68], [3.17, 0.42, 8.73], [3.17, 9.12, 9.12], [1.06, 9.14, 9.16], [1.05, 7.06, 9.55], [3.18, 7.08, 9.59], [3.18, 5.0, 9.97], [1.06, 5.0, 9.99], [3.17, 2.87, 10.34], [1.05, 2.83, 10.4], [3.17, 0.75, 10.84], [1.04, 0.8, 10.77], [1.06, 9.55, 11.11], [3.17, 9.58, 11.27], [3.18, 7.52, 11.55], [1.06, 7.55, 11.72], [1.09, 5.51, 12.06], [3.18, 5.48, 12.17], [3.18, 3.4, 12.3], [1.04, 3.4, 12.29], [3.17, 3.36, 14.25], [1.04, 3.44, 14.23], [1.06, 5.45, 14.39], [3.18, 5.49, 14.46], [3.18, 7.53, 14.83], [1.06, 7.5, 15.0], [1.07, 9.55, 15.29], [3.18, 9.52, 15.45], [3.17, 0.8, 15.76], [1.03, 0.73, 15.83], [3.17, 2.89, 16.19], [1.06, 2.87, 16.2], [3.17, 4.99, 16.55], [1.06, 4.99, 16.6], [1.06, 7.06, 16.96], [3.18, 7.03, 17.0], [3.18, 9.12, 17.4], [1.05, 9.11, 17.42], [1.06, 0.41, 17.83], [3.18, 0.42, 17.85], [1.06, 2.49, 18.23], [3.17, 2.48, 18.27], [3.17, 4.57, 18.65], [1.06, 4.56, 18.68], [1.06, 6.65, 19.04], [3.17, 6.63, 19.08], [3.18, 8.71, 19.46], [1.06, 8.71, 19.49], [3.17, -0.0, 19.89], [1.06, -0.01, 19.9], [1.06, 2.08, 20.31], [3.17, 2.08, 20.35], [3.17, 4.16, 20.73], [1.06, 4.14, 20.77], [1.06, 6.22, 21.14], [3.17, 6.22, 21.18], [3.18, 8.3, 21.55], [1.06, 8.29, 21.58], [3.17, 10.37, 21.93], [1.06, 10.38, 21.97], [1.06, 1.68, 22.38], [3.17, 1.66, 22.41], [3.17, 3.74, 22.81], [1.06, 3.72, 22.85], [1.06, 5.8, 23.21], [3.17, 5.8, 23.26], [1.06, 7.92, 23.62], [3.17, 7.97, 23.68], [1.06, 10.06, 23.93], [3.18, 10.0, 24.05], [3.17, 1.25, 24.36], [1.06, 1.22, 24.52], [7.41, 1.22, 2.02], [5.29, 1.26, 2.19], [5.29, 10.0, 2.5], [7.41, 10.06, 2.62], [5.29, 7.97, 2.87], [7.41, 7.92, 2.92], [5.29, 5.8, 3.29], [7.41, 5.8, 3.34], [7.41, 3.73, 3.7], [5.29, 3.74, 3.74], [5.29, 1.66, 4.14], [7.41, 1.68, 4.17], [7.41, 10.38, 4.58], [5.29, 10.37, 4.62], [7.41, 8.3, 4.96], [5.29, 8.31, 5.0], [5.29, 6.23, 5.37], [7.41, 6.23, 5.41], [7.41, 4.15, 5.78], [5.29, 4.16, 5.82], [5.29, 2.08, 6.2], [7.41, 2.09, 6.24], [5.29, 0.0, 6.65], [7.41, 0.0, 6.64], [7.41, 8.71, 7.06], [5.29, 8.72, 7.1], [5.29, 6.64, 7.47], [7.41, 6.65, 7.52], [7.41, 4.57, 7.87], [5.28, 4.57, 7.92], [5.29, 2.49, 8.28], [7.41, 2.5, 8.32], [5.26, 0.42, 8.68], [7.41, 0.41, 8.71], [7.41, 9.14, 9.12], [5.29, 9.14, 9.16], [5.3, 7.06, 9.55], [7.41, 7.08, 9.59], [7.41, 5.0, 9.94], [5.29, 5.0, 9.99], [7.41, 2.88, 10.35], [5.3, 2.82, 10.4], [7.41, 0.73, 10.67], [5.3, 0.8, 10.77], [5.29, 9.55, 11.11], [7.41, 9.56, 11.25], [7.41, 7.52, 11.55], [5.29, 7.55, 11.72], [5.26, 5.51, 12.06], [7.41, 5.48, 12.16], [7.41, 3.51, 12.3], [5.31, 3.4, 12.29], [7.41, 3.35, 14.23], [5.3, 3.44, 14.23], [5.29, 5.45, 14.39], [7.41, 5.51, 14.51], [7.41, 7.54, 14.82], [5.28, 7.5, 15.0], [5.28, 9.55, 15.29], [7.41, 9.52, 15.4], [7.41, 0.78, 15.75], [5.32, 0.73, 15.83], [7.41, 2.82, 16.15], [5.29, 2.87, 16.2], [7.41, 4.99, 16.55], [5.29, 4.99, 16.6], [5.29, 7.06, 16.96], [7.41, 7.04, 16.99], [7.41, 9.13, 17.38], [5.3, 9.11, 17.42], [5.29, 0.41, 17.83], [7.41, 0.42, 17.87], [5.29, 2.49, 18.23], [7.41, 2.48, 18.27], [7.41, 4.57, 18.63], [5.29, 4.56, 18.68], [5.29, 6.65, 19.04], [7.41, 6.63, 19.08], [7.41, 8.71, 19.45], [5.29, 8.71, 19.49], [7.41, -0.0, 19.9], [5.29, -0.01, 19.9], [5.29, 2.08, 20.31], [7.41, 2.08, 20.35], [7.41, 4.16, 20.73], [5.29, 4.14, 20.77], [5.29, 6.22, 21.14], [7.41, 6.22, 21.19], [7.41, 8.3, 21.55], [5.29, 8.29, 21.58], [7.41, 10.37, 21.93], [5.29, 10.38, 21.97], [5.29, 1.68, 22.38], [7.41, 1.66, 22.41], [7.41, 3.74, 22.81], [5.29, 3.72, 22.85], [5.29, 5.8, 23.21], [7.41, 5.8, 23.26], [5.29, 7.92, 23.62], [7.41, 7.97, 23.67], [5.29, 10.06, 23.93], [7.41, 10.0, 24.05], [7.41, 1.25, 24.36], [5.29, 1.22, 24.52], [-1.06, 12.06, 13.84]], "top_of_the_easiest_route_A": [[1.06, 7.42, 0.96], [3.17, 7.29, 0.97], [3.17, 5.31, 1.12], [1.06, 5.28, 1.25], [1.06, 3.24, 1.57], [3.17, 3.27, 1.74], [1.06, 3.27, 24.81], [3.17, 3.24, 24.98], [3.17, 5.28, 25.3], [1.06, 5.31, 25.43], [1.06, 7.29, 25.58], [3.17, 7.42, 25.59], [5.29, 7.42, 0.96], [7.41, 7.29, 0.97], [7.41, 5.31, 1.12], [5.29, 5.28, 1.25], [5.29, 3.24, 1.57], [7.41, 3.27, 1.74], [5.29, 3.27, 24.81], [7.41, 3.24, 24.98], [7.41, 5.28, 25.3], [5.29, 5.31, 25.43], [5.29, 7.29, 25.58], [7.41, 7.42, 25.59], [3.18, 1.22, 2.02], [1.06, 1.26, 2.19], [1.06, 10.0, 2.5], [3.18, 10.06, 2.62], [1.06, 7.97, 2.87], [3.18, 7.92, 2.92], [1.06, 5.8, 3.29], [3.18, 5.8, 3.34], [3.17, 3.72, 3.7], [1.06, 3.74, 3.74], [1.06, 1.66, 4.13], [3.18, 1.68, 4.17], [3.17, 10.38, 4.58], [1.06, 10.37, 4.61], [3.18, 8.29, 4.96], [1.06, 8.31, 5.0], [1.06, 6.22, 5.36], [3.18, 6.23, 5.41], [3.18, 4.15, 5.77], [1.06, 4.16, 5.82], [1.06, 2.08, 6.19], [3.18, 2.08, 6.23], [1.06, 0.0, 6.64], [3.17, -0.0, 6.63], [3.18, 8.71, 7.05], [1.06, 8.71, 7.09], [1.06, 6.63, 7.46], [3.18, 6.65, 7.51], [3.17, 4.57, 7.88], [1.06, 4.57, 7.91], [1.06, 2.48, 8.28], [3.18, 2.49, 8.32], [1.08, 0.42, 8.68], [3.17, 0.41, 8.71], [3.18, 9.12, 9.12], [1.06, 9.13, 9.15], [1.06, 7.05, 9.55], [3.18, 7.07, 9.59], [3.17, 4.99, 9.96], [1.06, 5.0, 9.99], [3.18, 2.88, 10.34], [1.05, 2.84, 10.38], [3.18, 0.74, 10.75], [1.04, 0.81, 10.75], [1.06, 9.54, 11.09], [3.17, 9.57, 11.27], [3.18, 7.52, 11.55], [1.06, 7.54, 11.71], [1.08, 5.5, 12.08], [3.17, 5.46, 12.16], [3.18, 3.4, 12.32], [1.04, 3.39, 12.29], [3.19, 3.39, 14.26], [1.06, 3.4, 14.23], [1.06, 5.46, 14.39], [3.15, 5.5, 14.48], [3.17, 7.54, 14.84], [1.06, 7.52, 15.0], [1.06, 9.57, 15.28], [3.17, 9.54, 15.46], [3.19, 0.8, 15.8], [1.05, 0.74, 15.8], [3.18, 2.83, 16.16], [1.06, 2.87, 16.21], [3.17, 5.0, 16.56], [1.06, 4.99, 16.59], [1.06, 7.06, 16.96], [3.18, 7.05, 17.0], [3.17, 9.13, 17.4], [1.05, 9.11, 17.43], [1.06, 0.41, 17.84], [3.15, 0.42, 17.87], [1.06, 2.49, 18.23], [3.17, 2.48, 18.27], [3.17, 4.57, 18.64], [1.06, 4.57, 18.67], [1.06, 6.65, 19.04], [3.17, 6.63, 19.08], [3.17, 8.71, 19.46], [1.06, 8.71, 19.5], [3.17, 0.0, 19.91], [1.06, -0.0, 19.92], [1.06, 2.08, 20.32], [3.18, 2.08, 20.36], [3.17, 4.16, 20.73], [1.06, 4.15, 20.78], [1.06, 6.23, 21.14], [3.17, 6.22, 21.18], [3.17, 8.31, 21.55], [1.06, 8.29, 21.59], [3.17, 10.37, 21.94], [1.06, 10.38, 21.97], [1.06, 1.68, 22.38], [3.17, 1.66, 22.42], [3.17, 3.74, 22.81], [1.06, 3.72, 22.85], [1.06, 5.8, 23.21], [3.17, 5.8, 23.26], [1.06, 7.92, 23.63], [3.18, 7.97, 23.68], [1.06, 10.06, 23.93], [3.17, 10.0, 24.05], [3.17, 1.25, 24.36], [1.06, 1.22, 24.53], [7.41, 1.22, 2.02], [5.29, 1.26, 2.19], [5.29, 10.0, 2.5], [7.41, 10.06, 2.62], [5.29, 7.97, 2.87], [7.41, 7.92, 2.92], [5.29, 5.8, 3.29], [7.4, 5.8, 3.34], [7.41, 3.73, 3.7], [5.29, 3.74, 3.74], [5.29, 1.66, 4.14], [7.41, 1.68, 4.17], [7.41, 10.38, 4.57], [5.29, 10.37, 4.61], [7.41, 8.29, 4.96], [5.29, 8.3, 5.0], [5.29, 6.22, 5.36], [7.41, 6.23, 5.41], [7.41, 4.15, 5.78], [5.29, 4.16, 5.82], [5.29, 2.08, 6.19], [7.41, 2.08, 6.23], [5.29, 0.0, 6.64], [7.4, -0.0, 6.64], [7.41, 8.71, 7.05], [5.29, 8.71, 7.09], [5.29, 6.64, 7.47], [7.41, 6.65, 7.51], [7.41, 4.57, 7.87], [5.29, 4.57, 7.92], [5.29, 2.49, 8.28], [7.4, 2.5, 8.32], [5.27, 0.42, 8.67], [7.41, 0.41, 8.7], [7.4, 9.13, 9.12], [5.29, 9.14, 9.16], [5.3, 7.05, 9.55], [7.41, 7.07, 9.59], [7.41, 5.0, 9.94], [5.29, 5.0, 10.0], [7.41, 2.87, 10.35], [5.3, 2.82, 10.4], [7.41, 0.73, 10.67], [5.3, 0.79, 10.78], [5.29, 9.55, 11.12], [7.42, 9.55, 11.24], [7.41, 7.52, 11.54], [5.29, 7.55, 11.72], [5.27, 5.51, 12.05], [7.41, 5.47, 12.16], [7.41, 3.49, 12.31], [5.3, 3.37, 12.31], [7.4, 3.37, 14.24], [5.29, 3.49, 14.24], [5.29, 5.47, 14.39], [7.43, 5.51, 14.5], [7.4, 7.55, 14.83], [5.29, 7.52, 15.0], [5.28, 9.55, 15.31], [7.4, 9.55, 15.42], [7.4, 0.79, 15.77], [5.29, 0.73, 15.88], [7.4, 2.82, 16.15], [5.29, 2.87, 16.2], [7.41, 4.99, 16.55], [5.29, 5.0, 16.61], [5.29, 7.07, 16.96], [7.4, 7.05, 17.0], [7.4, 9.14, 17.39], [5.29, 9.12, 17.43], [5.29, 0.41, 17.84], [7.42, 0.42, 17.88], [5.29, 2.5, 18.24], [7.41, 2.48, 18.27], [7.41, 4.57, 18.63], [5.29, 4.57, 18.68], [5.29, 6.65, 19.04], [7.41, 6.63, 19.08], [7.41, 8.71, 19.46], [5.29, 8.71, 19.5], [7.41, 0.0, 19.91], [5.29, -0.0, 19.91], [5.29, 2.08, 20.32], [7.4, 2.08, 20.36], [7.41, 4.16, 20.73], [5.29, 4.15, 20.77], [5.29, 6.23, 21.14], [7.41, 6.22, 21.19], [7.41, 8.3, 21.55], [5.29, 8.29, 21.59], [7.41, 10.37, 21.94], [5.29, 10.38, 21.98], [5.29, 1.68, 22.38], [7.41, 1.66, 22.41], [7.4, 3.74, 22.81], [5.29, 3.72, 22.85], [5.29, 5.8, 23.21], [7.41, 5.8, 23.26], [5.29, 7.92, 23.63], [7.41, 7.97, 23.68], [5.29, 10.06, 23.93], [7.41, 10.0, 24.05], [7.4, 1.25, 24.36], [5.29, 1.22, 24.53], [-2.11, 11.76, 13.27]]}, "notes_on_the_results": {"doubts": ["For Cu as an interstitial, at the boundary: its route along [1-50] passes a form with an atom on another element's site, and such routes weren't sought systematically.", "For Cu as an interstitial, at the boundary: its highest hop along [1-50] moves 6 atoms at once, by 9.6 Å in all, in a cell only 8.5 Å wide, so its barrier may depend on that width."]}, "run_times": ["search for forms and paths on the learned potential PET-MAD (233 atoms): 5,325 s on 16 vCPUs (AMD EPYC).", "r²SCAN relaxations of forms, paths and saddles in the DFT code, 20 runs (233 atoms): 488 to 3,404 s each on 16 vCPUs (AMD EPYC, Intel Xeon).", "search for forms and paths on the learned potential PET-MAD, 10 runs (129 to 233 atoms): 2 to 3,986 s each on 8 vCPUs (AMD EPYC, Intel Xeon).", "r²SCAN single point, with a search for lower electronic states, in the DFT code, 13 runs (129 to 233 atoms): 34 to 129 s each on one H200.", "PBEsol stresses of the perfect crystal, for its lattice, in the DFT code (2 atoms): 5 s on 16 vCPUs (AMD EPYC).", "PBEsol single point, with a search for lower electronic states, in the DFT code, 5 runs (129 to 233 atoms): 22 to 39 s each on one H200.", "RPBE stresses of the perfect crystal, for its lattice, in the DFT code (2 atoms): 5 s on 16 vCPUs (AMD EPYC).", "RPBE single point, with a search for lower electronic states, in the DFT code, 5 runs (129 to 233 atoms): 18 to 40 s each on one H200.", "PBEsol single point, with a search for lower electronic states, in the DFT code (232 atoms): 42 s on one H100.", "RPBE single point, with a search for lower electronic states, in the DFT code (232 atoms): 37 s on one H100.", "r²SCAN relaxations of forms, paths and saddles in the DFT code, 2 runs (129 atoms): 523 to 779 s each on 8 vCPUs (AMD EPYC, Intel Xeon).", "r²SCAN single point, with a search for lower electronic states, in the DFT code (128 atoms): 316 s on 16 vCPUs (AMD EPYC).", "PBEsol single point, with a search for lower electronic states, in the DFT code (128 atoms): 151 s on 16 vCPUs (AMD EPYC).", "RPBE single point, with a search for lower electronic states, in the DFT code (128 atoms): 141 s on 16 vCPUs (AMD EPYC).", "r²SCAN relaxation (129 atoms): 110 s on 8 vCPUs (AMD EPYC).", "r²SCAN single point, with a search for lower electronic states, in the DFT code, 3 runs (129 to 433 atoms): 32 to 142 s each on one H100.", "r²SCAN relaxation (433 atoms): 33 s on one H100."]}